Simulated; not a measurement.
{"material": "I4/mmm XeF₂(110) on F-43m SiC(110)", "family": "junctions of semiconductors and insulators", "design": {"substrate": "SiC", "film": "XeF2", "fit": 1}, "method": "Our DFT code. r²SCAN+rVV10 with PAW at 480 eV and a dipole correction, on two stoichiometric slabs that meet at one interface, in vacuum. A metal's slab is about 12 Å thick, and another's about 18 to 22 Å, or less in the densest crystals. The learned potential PET-MAD, with D3, thins the strained film, relaxes each slab's far face, and searches the placings of a few stored endings. It moves a magnetic metal, and some other magnets, only as a whole, and those thin as a usual metal does. For up to three pairs of endings, DFT then relaxes up to 6 Å on each side of the interface, with the rest of the film rigid, and the same atoms of each slab alone. The values are those of the pair with the highest work of separation less the cost of its two cuts, which is the potential's less what the bare slabs gain in DFT. Band edges are the unstrained bulk crystals' in HSE06, plus spin–orbit shifts from r²SCAN in VASP where an element is as heavy as Cu (in a magnet, only with Se, Br, Te or I). They are lined up by the atoms' potentials in each slab's middle, and followed to the interface along any field there. Where a metal's carriers enter r²SCAN's own bands, they are read just behind the relaxed atoms. The crystals were relaxed once beforehand in VASP's r²SCAN+rVV10, and PET-MAD ranked their faces.", "check_against_measurements": {"summary": "The valence offsets were compared with published measurements on 103 pairs, whatever face was measured, and the conduction offsets on 40, many of them derived from measured gaps. They were 0.91 and 0.93 eV off (root mean square). Half of the valence offsets were within 0.38 eV, but 19 missed by over 1 eV, and the worst by 3.9 eV. Sorted afterwards, those with a face that is said to be made neutral by a partly filled plane, or with a warning of a field, did no better than predicting no change, and those with a gap of over 6 eV were about 1.2 eV off. The work and the dipole are unchecked. About a fifth of the library was added after this comparison: most of its magnets, ordered alloys and semimetals, every crystal of over 24 atoms, and those with Pr, Nd or a noble gas.", "properties": {"valence offset": {"bar": "missed, with a mean error in a change of 0.92 eV, against a bar of 0.35 and 1.76 for predicting no change", "least_change_taken_as_resolved": "0.95 eV"}, "conduction offset": {"bar": "missed, with a mean error in a change of 0.70 eV, against a bar of 0.35 and 1.42 for predicting no change", "least_change_taken_as_resolved": "0.95 eV"}}}, "known_limit": "Our DFT code often warns that a k-mesh, which is shifted off Γ, lacks the crystal's symmetry. For 107 bulk crystals with that warning, the HSE06 gaps were within 0.1 eV of VASP's. Its effect on the slabs is untested.", "no_result": "In the learned potential PET-MAD the two crystals' atoms mix at once, so the search found no abrupt interface.", "run_times": ["HSE06 band edges of a bulk crystal in our DFT code, 2 runs (2 to 3 atoms): 7 to 8 s each on 16 vCPUs (AMD EPYC, Intel Xeon).", "r²SCAN+rVV10 potentials and edges of a bulk crystal in our DFT code, 2 runs (2 to 3 atoms): 5 to 6 s each on 16 vCPUs (AMD EPYC, Intel Xeon)."]}